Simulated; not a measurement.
{"formula": "Li8GdO6", "space_group": "R-3", "property": "orbital make-up of the electronic states", "method": {"name": "r²SCAN, with Löwdin's projections of the states", "program": "our DFT code", "known_error": "In our tests on 61 crystals, our DFT code and VASP agreed within 0.05 eV on a centre and 1 point on a share nine times in ten, but another choice of orbitals often changes a share by 10 to 60% of itself, and typically moves a centre by 0.1 eV, or by 0.3 for an early metal's d and 0.7 for a metal's p."}, "notes": ["Our DFT code projects the states on free atoms' orbitals, made orthogonal by Löwdin's method, and our own script averages over energy, so counts and shares are approximate.", "A shell's centre is the mean energy of the middle 80% of its filled states, over all its element's atoms, and its marks are the means around their 10% and 90% points. Its count includes its share of the bonds, so a formally empty shell has one too.", "What a shell has below the lowest energy that is counted, as in the 2s bands of N, O and F, is left out, so its count can be short.", "r²SCAN puts Gd's filled 4f states about 3 eV too high, and its empty ones too low.", "Energies are from the Fermi level, and states are counted down to −12 eV. A shell may have gaps between its marks, so its centre is a mean and needn't be a level. Weight in a distant band can pull a mark far out, and the centre too.", "Densities of states are of both spins, and are converged to about 5%, except beside narrow peaks and in dips. Those at the Fermi level are averaged over about 0.1 eV, so beside a steep edge they take in its tail.", "The rest of the states lies in shells that aren't named, such as most elements' outer s, or in no orbital, as between the atoms. Most metals' empty p shells aren't projected on, so their neighbours' counts and shares take in part of that weight.", "The d shell of Gd is wide enough to take in part of the neighbours' states, so its weight in the filled states and at the Fermi level can be too high.", "These states are calculated without spin–orbit coupling, which would split Gd 4f.", "The remaining notes are on the crystal's structure and ground state.", "Without a U, r²SCAN can turn an insulating oxide or halide with moments into a metal.", "r²SCAN can choose the wrong magnetic order in a metal."], "values": {"filled_shells": {"Gd 5d": {"electrons_per_atom": 1.4, "centre_eV": -2.21, "lower_mark_eV": -2.9, "upper_mark_eV": -1.4}, "Gd 4f": {"electrons_per_atom": 7.0, "centre_eV": -2.2, "lower_mark_eV": -2.5, "upper_mark_eV": -1.3}, "O 2p": {"electrons_per_atom": 5.2, "centre_eV": -1.45, "lower_mark_eV": -2.6, "upper_mark_eV": -0.5}}, "states_at_the_fermi_level_per_eV_per_atom": 0.5, "mean_states_per_eV_per_atom_in_ranges_from_the_fermi_level": {"−1.5 to 0 eV": 0.82, "−0.3 to 0 eV": 0.38, "0 to 0.3 eV": 0.23, "0 to 1.5 eV": 0.045}, "shares_at_the_fermi_level_percent": {"O 2p": 85, "Gd 4f": 11, "the rest": 3}, "states_at_the_fermi_level_per_eV_per_atom_of_its_element": {"Gd 5d": 0.017, "Gd 4f": 0.85, "O 2p": 1.06}}, "structure": {"cell": {"a": 5.567, "c": 16.035}, "sites": [["Li", "6c", 0, 0, 0.3566], ["Li", "18f", 0.0163, 0.3112, 0.2101], ["Gd", "3a", 0, 0, 0], ["O", "18f", 0.0041, 0.3553, 0.753]], "relaxed_in": "r²SCAN", "starting_structure": "a guess, made by putting other elements into another crystal's structure, and relaxing or resizing it with learned potentials"}, "ground_state": {"method": "r²SCAN", "program": "our DFT code", "energy_above_hull_meV_per_atom": 72, "magnetic_order": "ferromagnetic"}, "notes_on_the_results": {"notes": ["Within 1.5 eV of the Fermi level the density of states, per eV and atom and averaged over about 0.1 eV, is highest (1.38) at −0.70 eV. It stays above half of that from −1.43 to −0.48 eV. Within 1.5 eV of the Fermi level it is lowest (0.000) at the upper end of that range.", "The remaining notes are on the crystal's structure and ground state.", "The ground state's Fermi level lies about 0.2 eV below a gap of about 4.5 eV, with 1 hole between them for every 15 atoms."]}, "run_times": {"this_property": ["Our DFT code, r²SCAN single point with density of states (15 atoms, 8×8×8 k-mesh, 14×14×14 k-mesh for the density of states, spin-polarised): 84 s on 16 vCPUs (Intel Xeon)."]}}